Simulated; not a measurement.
{"series": "Defects on a site of Si in SiGe ordered as zinc blende, at the charge 0", "what_changes": "the guest", "about": "These values are gathered from the members' own records, and the series may have further members that aren't given here. A pair of members is compared in the methods that have both. The methods disagree on it if two put it in opposite orders, each by more than any stated margin, and it's otherwise too close to tell if one is within that margin. Signs are counted likewise. A percentage is null where the mean size is within the margin. Agreement between methods doesn't show that they're right.", "quantities": [{"quantity": "the relaxation volume, in Å³", "methods_and_checks": ["Plane-wave PAW DFT, from supercells' stresses, with each method on its own lattice. Against measurements, and as a share of their mean size, HSE06 missed the volumes of 12 dopants in Si, Ge, GaAs and diamond by 20% on average, the pressure shifts of 16 levels in Si, Ge, GaAs and InP by 19%, and the traceless dipoles of 6 defects in Si and diamond by 26%, with every clear sign right. Most of those levels' shifts are largely the band's own. No other host was checked, and so no oxide or nitride."], "members": [{"member": "Ag on a site of Si", "note": "The search's lowest state in HSE06 had three unpaired electrons. A distorted one with a single unpaired electron was chosen by hand instead, as the likelier real state, so it needn't be HSE06's lowest.", "HSE06": 7.7, "DD-r²SCAN": 7.1, "r²SCAN": 7.0}, {"member": "Au on a site of Si", "note": "The search's lowest state in HSE06 had three unpaired electrons. A distorted one with a single unpaired electron was chosen by hand instead, as the likelier real state, so it needn't be HSE06's lowest.", "HSE06": 5.2, "DD-r²SCAN": 5.1, "r²SCAN": 5.2}, {"member": "C on a site of Si", "note": "The search met a lower arrangement of the same atoms, as another defect or with the host rebuilt, so this one is only metastable.", "HSE06": -23.1, "DD-r²SCAN": -22.1, "r²SCAN": -22.1}, {"member": "Cd on a site of Si", "HSE06": 12.0, "DD-r²SCAN": 11.5, "r²SCAN": 11.4}, {"member": "Co on a site of Si", "HSE06": -0.1, "DD-r²SCAN": -2.3, "r²SCAN": -4.1}, {"member": "Cr on a site of Si", "HSE06": 5.6, "DD-r²SCAN": 4.7, "r²SCAN": 3.9}, {"member": "Cu on a site of Si", "note": "The search's lowest state in HSE06 had three unpaired electrons. A distorted one with a single unpaired electron was chosen by hand instead, as the likelier real state, so it needn't be HSE06's lowest.", "HSE06": -0.1, "DD-r²SCAN": -1.0, "r²SCAN": -1.4}, {"member": "Fe on a site of Si", "HSE06": 3.4, "DD-r²SCAN": 2.6, "r²SCAN": 1.9}, {"member": "Hf on a site of Si", "HSE06": 15.7, "DD-r²SCAN": 15.2, "r²SCAN": 15.1}, {"member": "Hg on a site of Si", "HSE06": 11.3, "DD-r²SCAN": 11.0, "r²SCAN": 11.0}, {"member": "Ir on a site of Si", "HSE06": -0.4, "DD-r²SCAN": -0.2, "r²SCAN": -0.1}, {"member": "Mn on a site of Si", "HSE06": 6.9, "DD-r²SCAN": 5.2, "r²SCAN": 4.1}, {"member": "N on a site of Si", "HSE06": -21.2, "DD-r²SCAN": -20.2, "r²SCAN": -19.9}, {"member": "Nb on a site of Si", "HSE06": 10.9, "DD-r²SCAN": 11.0, "r²SCAN": 10.9}, {"member": "Ni on a site of Si", "note": "The search met a lower arrangement of the same atoms, as another defect or with the host rebuilt, so this one is only metastable.", "HSE06": -3.8, "DD-r²SCAN": -4.2, "r²SCAN": -4.4}, {"member": "Os on a site of Si", "note": "The search met a lower arrangement of the same atoms, as another defect or with the host rebuilt, so this one is only metastable.", "HSE06": 0.1, "DD-r²SCAN": 0.3, "r²SCAN": 0.3}, {"member": "Pd on a site of Si", "note": "The search met a lower arrangement of the same atoms, as another defect or with the host rebuilt, so this one is only metastable.", "HSE06": 0.4, "DD-r²SCAN": 0.6, "r²SCAN": 0.8}, {"member": "Pt on a site of Si", "note": "The search met a lower arrangement of the same atoms, as another defect or with the host rebuilt, so this one is only metastable.", "HSE06": 0.6, "DD-r²SCAN": 0.9, "r²SCAN": 1.0}, {"member": "Re on a site of Si", "HSE06": 3.4, "DD-r²SCAN": 3.5, "r²SCAN": 3.4}, {"member": "Rh on a site of Si", "note": "The search met a lower arrangement of the same atoms, as another defect or with the host rebuilt, so this one is only metastable.", "HSE06": -1.5, "DD-r²SCAN": -1.1, "r²SCAN": -1.0}, {"member": "Ru on a site of Si", "note": "The search met a lower arrangement of the same atoms, as another defect or with the host rebuilt, so this one is only metastable.", "HSE06": -1.1, "DD-r²SCAN": -0.8, "r²SCAN": -0.7}, {"member": "S on a site of Si", "HSE06": 4.2, "DD-r²SCAN": 4.4, "r²SCAN": 4.7}, {"member": "Se on a site of Si", "HSE06": 9.1, "DD-r²SCAN": 9.3, "r²SCAN": 9.5}, {"member": "Ta on a site of Si", "HSE06": 11.0, "DD-r²SCAN": 10.9, "r²SCAN": 10.7}, {"member": "Tc on a site of Si", "HSE06": 2.6, "DD-r²SCAN": 2.8, "r²SCAN": 2.7}, {"member": "W on a site of Si", "HSE06": 7.4, "DD-r²SCAN": 7.4, "r²SCAN": 7.2}, {"member": "Y on a site of Si", "HSE06": 16.5, "DD-r²SCAN": 17.8, "r²SCAN": 17.6}, {"member": "Zn on a site of Si", "HSE06": 4.2, "DD-r²SCAN": 3.1, "r²SCAN": 2.8}, {"member": "Zr on a site of Si", "HSE06": 7.3, "DD-r²SCAN": 8.2, "r²SCAN": 8.0}, {"member": "a vacancy of Si", "HSE06": -18.1, "DD-r²SCAN": -16.1, "r²SCAN": -15.7}], "agreement": {"margin": 0.7, "all methods": {"on_each_member's_sign": {"agree": 23, "disagree": 0, "too_close_to_tell": 7}, "on_each_pair's_order": {"agree": 389, "disagree": 5, "too_close_to_tell": 41}}, "DD-r²SCAN against HSE06": {"on_each_member's_sign": {"agree": 24, "disagree": 0, "too_close_to_tell": 6}, "on_each_pair's_order": {"agree": 393, "disagree": 2, "too_close_to_tell": 40}, "mean_difference": -0.05, "mean_absolute_difference_as_percent_of_the_mean_size": 8.7, "mean_absolute_difference_in_changes_between_members_as_percent_of_their_mean_size": 9.6}, "r²SCAN against HSE06": {"on_each_member's_sign": {"agree": 23, "disagree": 0, "too_close_to_tell": 7}, "on_each_pair's_order": {"agree": 390, "disagree": 5, "too_close_to_tell": 40}, "mean_difference": -0.21, "mean_absolute_difference_as_percent_of_the_mean_size": 12.0, "mean_absolute_difference_in_changes_between_members_as_percent_of_their_mean_size": 13.4}}}]}